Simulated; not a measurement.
{"series": "Adsorption of the hydrogen halides on Ge(111), with one H on each top Ge atom", "what_changes": "the halogen", "about": "These values are gathered from the members' own records, and the series may have further members that aren't given here. A pair of members is compared in the methods that have both. The methods disagree on it if two put it in opposite orders, each by more than any stated margin, and it's otherwise too close to tell if one is within that margin. Signs are counted likewise. A percentage is null where the mean size is within the margin. Agreement between methods doesn't show that they're right.", "quantities": [{"quantity": "adsorption energy, in eV", "methods_and_checks": ["Plane-wave PAW DFT, with one adsorbate in a periodic slab's cell. A learned potential proposed the poses, r²SCAN+rVV10 relaxed the best, and the other functionals took its lowest structure, which they relaxed again on metals and left as it was elsewhere, so another form may be lower in them. Each value is for the lowest structure found in which the adsorbate stays whole, counted from the clean slab and the free adsorbate, and is negative for binding. A member that reacted in every start, or in effect in its lowest structure, is missing. Reactions weren't searched for and no barrier was calculated, so a member with no remark on a lower product may be only metastable too. Members can also differ in their cell, as each one's coverage shows, and unlike surfaces in their slab's thickness and in how fully they're ended."], "members": [{"member": "HF", "note": "0.8 per nm²; no bond to the surface; its class is unchecked against measurements", "r²SCAN+rVV10": -0.16, "rev-vdW-DF2": -0.14, "RPBE-D3": -0.12, "HSE06-D3": -0.14, "ωB97M-V": -0.13}, {"member": "HCl", "note": "0.8 per nm²; no bond to the surface; its class is unchecked against measurements", "r²SCAN+rVV10": -0.13, "rev-vdW-DF2": -0.13, "RPBE-D3": -0.15, "HSE06-D3": -0.18, "ωB97M-V": -0.13}, {"member": "HBr", "note": "0.8 per nm²; no bond to the surface; its class is unchecked against measurements", "r²SCAN+rVV10": -0.14, "rev-vdW-DF2": -0.15, "RPBE-D3": -0.17, "HSE06-D3": -0.22, "ωB97M-V": -0.13}], "agreement": {"margin": 0.05, "all methods": {"on_each_member's_sign": {"agree": 3, "disagree": 0}, "on_each_pair's_order": {"agree": 0, "disagree": 0, "too_close_to_tell": 3}}, "rev-vdW-DF2 against r²SCAN+rVV10": {"on_each_member's_sign": {"agree": 3, "disagree": 0}, "on_each_pair's_order": {"agree": 0, "disagree": 0, "too_close_to_tell": 3}, "mean_difference": 0.00333, "mean_absolute_difference_as_percent_of_the_mean_size": 7.0, "mean_absolute_difference_in_changes_between_members_as_percent_of_their_mean_size": null}, "RPBE-D3 against r²SCAN+rVV10": {"on_each_member's_sign": {"agree": 3, "disagree": 0}, "on_each_pair's_order": {"agree": 0, "disagree": 0, "too_close_to_tell": 3}, "mean_difference": -0.00333, "mean_absolute_difference_as_percent_of_the_mean_size": 20.9, "mean_absolute_difference_in_changes_between_members_as_percent_of_their_mean_size": null}, "HSE06-D3 against r²SCAN+rVV10": {"on_each_member's_sign": {"agree": 3, "disagree": 0}, "on_each_pair's_order": {"agree": 0, "disagree": 0, "too_close_to_tell": 3}, "mean_difference": -0.0367, "mean_absolute_difference_as_percent_of_the_mean_size": 34.9, "mean_absolute_difference_in_changes_between_members_as_percent_of_their_mean_size": null}, "ωB97M-V against r²SCAN+rVV10": {"on_each_member's_sign": {"agree": 3, "disagree": 0}, "on_each_pair's_order": {"agree": 0, "disagree": 0, "too_close_to_tell": 3}, "mean_difference": 0.0133, "mean_absolute_difference_as_percent_of_the_mean_size": 9.3, "mean_absolute_difference_in_changes_between_members_as_percent_of_their_mean_size": null}}}]}